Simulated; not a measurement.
{"formula": "Ta2Se9", "space_group": "P-1", "property": "Bader charges", "method": {"name": "r²SCAN+rVV10, with Bader's analysis of the density", "program": "our DFT code", "known_error": "In our tests on over 100 crystals, our DFT code's and VASP's mean charges of an element differed by 0.01 e in the median, and by about 0.3 e at most, in perchlorates, where our DFT code's match a calculation with all the electrons."}, "notes": ["Sites are numbered by element in the order of the structure's list, and are given only where an element's atoms differ by 0.05 e or more.", "A Bader charge is not an oxidation state: in a salt it's usually smaller, and in an alloy it also counts how the atoms share the space.", "Our own script averages the atoms' charges, and gives any maximum of the density on a bond between two like atoms of a non-metal or metalloid to those atoms.", "The values leave out spin–orbit coupling."], "caution": "The crystal's structure or ground state is in some doubt; see the notes after the results.", "values": {"mean_charges_e": {"Ta": 1.61, "Se": -0.36}, "charges_of_unlike_sites_e": {"Se1": -0.24, "Se2": -0.37, "Se3": -0.44, "Se4": -0.37, "Se5": -0.4, "Se6": -0.36, "Se7": -0.43, "Se8": -0.39, "Se9": -0.23}, "mean_basin_volumes_Å3": {"Ta": 13.1, "Se": 28.4}}, "structure": {"cell": {"a": 8.201, "b": 8.339, "c": 8.455, "alpha": 99.09, "beta": 94.89, "gamma": 92.14}, "sites": [["Ta", "2i", 0.0839, 0.1375, 0.1022], ["Ta", "2i", 0.4106, 0.4025, 0.3627], ["Se", "2i", 0.0527, 0.5947, 0.7784], ["Se", "2i", 0.0776, 0.84, 0.1738], ["Se", "2i", 0.1114, 0.2864, 0.4148], ["Se", "2i", 0.1658, 0.026, 0.8096], ["Se", "2i", 0.2297, 0.4266, 0.0888], ["Se", "2i", 0.3104, 0.6821, 0.5066], ["Se", "2i", 0.4028, 0.0957, 0.1912], ["Se", "2i", 0.4652, 0.3034, 0.6441], ["Se", "2i", 0.474, 0.6874, 0.9172]], "relaxed_in": "r²SCAN+rVV10", "starting_structure": "a guess, made by putting other elements into another crystal's structure, and relaxing or resizing it with learned potentials"}, "ground_state": {"method": "r²SCAN+rVV10", "program": "our DFT code", "energy_above_hull_meV_per_atom": 31, "magnetic_order": "none"}, "notes_on_the_results": {"notes": ["The remaining notes are on the crystal's structure and ground state.", "At its size, the gap in r²SCAN+rVV10 is typically 20 to 40% too narrow, by our tests, and can be under half the real one."]}, "run_times": {"this_property": ["Our DFT code, r²SCAN+rVV10 single point with Bader charges (22 atoms, 80 k-points): 42 s on 16 vCPUs (AMD EPYC)."]}}